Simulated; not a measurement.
{"formula": "La4MnCl5", "space_group": "C2/m", "property": "magnetic ground state among collinear orders", "method": {"name": "r²SCAN+rVV10", "program": "dft", "known_error": "On oxides and halides that come out as metals without a U in our tests, it told rightly whether a magnet has a net moment or is an antiferromagnet in 25 of 44, and gave moments to 32 of 38 that have no magnetic order. Its competing phases and elements may have used any of our builds. Put on one zero, their energies agreed within 0.13 meV per atom in nine of ten, but about one magnetic run in fifty ended in another state."}, "notes": ["The moments are spins alone, and a site's is that within a sphere whose radius is about 0.4 of its atom's shortest bond.", "A label such as La1 counts that element's sites, in the structure's order.", "The polarisation is averaged over about 0.1 eV.", "Moments that are too large can reverse the polarisation's sign, as they do in iron.", "In our tests, without rVV10, r²SCAN made most magnetic metals' net moments too large, a few by over half. A weak moment can be several times too large, and even a large one may not be real.", "Without a U, r²SCAN+rVV10 can turn an insulating oxide or halide with moments into a metal."], "caution": "Some of these results are doubtful; see the notes after them.", "structure": {"cell": {"a": 17.292, "b": 4.09, "c": 9.146, "beta": 126.15}, "sites": [["La", "4i", 0.1643, 0, 0.0901], ["La", "4i", 0.4338, 0, 0.669], ["Mn", "2a", 0, 0, 0], ["Cl", "2c", 0, 0, 0.5], ["Cl", "4i", 0.3592, 0, 0.1585], ["Cl", "4i", 0.2361, 0, 0.6233]], "relaxed_in": "r²SCAN+rVV10", "starting_structure": "a guess, made by putting other elements into a known structure and scaling its cell"}, "values": {"magnetic_order": "ferromagnetic", "kind_of_order_is_decided_in_this_method": false, "net_moment_μB_per_formula_unit": 1.78, "magnetisation_T": 0.08, "site_moments_μB": {"La1": -0.08, "La2": -0.06, "Mn": 2.4}, "spin_polarisation_at_fermi_level_percent": 36, "list_of_orders": [{"order": "parallel spins", "energy_meV_per_magnetic_atom": 0}, {"order": "spins opposed in none of the Mn–Mn pairs at 4.09 Å, none at 8.32 Å and all at 8.88 Å", "energy_meV_per_magnetic_atom": 1.8}, {"order": "spins opposed in none of the Mn–Mn pairs at 4.09 Å, all at 8.32 Å and none at 8.88 Å", "energy_meV_per_magnetic_atom": 1.9}, {"order": "spins opposed in none of the Mn–Mn pairs at 4.09 Å, all at 8.32 Å and all at 8.88 Å", "energy_meV_per_magnetic_atom": 3.9}, {"order": "spins opposed in all of the Mn–Mn pairs at 4.09 Å, half at 8.32 Å and half at 8.88 Å", "energy_meV_per_magnetic_atom": 81}]}, "ground_state": {"method": "r²SCAN+rVV10", "program": "dft", "energy_above_hull_meV_per_atom": 87}, "notes_on_the_results": {"notes": ["By their coarse meshes of k-points, the list's energies can be several meV off.", "The crystal's relaxation moved far from the starting structure.", "The magnetic order is undecided, since the lowest states are too close to rank with confidence. One of them has opposed spins and no net moment, and the values are for another.", "This is the lowest state found from 15 collinear starts. The list's distances and energies, per Mn, are from rougher runs with fewer k-points, on the structure relaxed from parallel spins. The list leaves out further states, from +22 up."]}}